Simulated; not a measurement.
{"series": "Reactions with Si2H6 in the gas: exchange of ligands, by its Si–H, at a precursor's dmap", "what_changes": "the precursor, which may be a fragment of one or the product of its earlier exchanges, and may never have been made", "about": "These values are gathered from the members' own records, and the series may have further members that aren't given here. A pair of members is compared in the methods that have both. The methods disagree on it if two put it in opposite orders, each by more than any stated margin, and it's otherwise too close to tell if one is within that margin. Signs are counted likewise. A percentage is null where the mean size is within the margin. Agreement between methods doesn't show that they're right.", "quantities": [{"quantity": "the reaction's enthalpy at 298 K, in kJ/mol", "methods_and_checks": ["Single points in def2-TZVPD in PySCF, on ωB97X-D3(BJ) structures (or in a few cases ωB97X-V's) that the learned potential OrbMol-v2 proposed, with harmonic thermal terms. Each is one reaction of free molecules in the gas, which was listed by rule, and the pair may react faster in another way. Against measurements on small molecules, ωB97M-V missed three of our five marks. Its reaction enthalpies are off by 7 kJ/mol on average (8%) in 27 cases with no transition metal, which passed, and by 20 (24%) in 14 with one, which missed. Its 16 rates of abstraction are off threefold on average, which passed. Its 12 other rates are off twentyfold, and their changes between like cases by 106%, which missed. The worst are its only two of transition metals: Ti(NMe2)4 with NH3 is ten million times too slow, for no known reason, and Fe(CO)4 with H2, which changes spin, 20,000 times too fast. Its 20 activation energies are off by 7 kJ/mol (42%), which missed. In that order CCSD(T), which lacks that Ti case, is off by 6%, 16%, elevenfold, eightfold and 21%. Four more cases have no calculated rate. Nearly all the rates are of silanes and germanes, and none is of Mo, W, Ru, Rh or Ir, nor of an exchange between centres, a silylation, an addition to an oxo or a transfer of O."], "members": [{"member": "Cu(dmap)2 + Si2H6 → CuH(dmap) + CH3N(CH3)CH2CH(CH3)OSiH2SiH3 (dmap is 1-dimethylamino-2-propoxide, C5H12NO)", "ωB97M-V": 50.7, "PW6B95-D3(BJ)": 52.5, "PBE0-D3(BJ)": 54.5, "r²SCAN-D4": 61.2}, {"member": "Ni(dmap)2 + Si2H6 → NiH(dmap) + CH3N(CH3)CH2CH(CH3)OSiH2SiH3 (dmap is 1-dimethylamino-2-propoxide, C5H12NO) (NiH(dmap) as a triplet)", "note": "Its own record has doubts.", "ωB97M-V": 78.8, "PW6B95-D3(BJ)": 81.0, "PBE0-D3(BJ)": 75.0, "r²SCAN-D4": 98.9}], "agreement": {"margin": 4.0, "all methods": {"on_each_member's_sign": {"agree": 2, "disagree": 0}, "on_each_pair's_order": {"agree": 1, "disagree": 0}}, "PW6B95-D3(BJ) against ωB97M-V": {"on_each_member's_sign": {"agree": 2, "disagree": 0}, "on_each_pair's_order": {"agree": 1, "disagree": 0}, "mean_difference": 2.0, "mean_absolute_difference_as_percent_of_the_mean_size": 3.1, "mean_absolute_difference_in_changes_between_members_as_percent_of_their_mean_size": 1.4}, "PBE0-D3(BJ) against ωB97M-V": {"on_each_member's_sign": {"agree": 2, "disagree": 0}, "on_each_pair's_order": {"agree": 1, "disagree": 0}, "mean_difference": 0.0, "mean_absolute_difference_as_percent_of_the_mean_size": 5.9, "mean_absolute_difference_in_changes_between_members_as_percent_of_their_mean_size": 27.0}, "r²SCAN-D4 against ωB97M-V": {"on_each_member's_sign": {"agree": 2, "disagree": 0}, "on_each_pair's_order": {"agree": 1, "disagree": 0}, "mean_difference": 15.3, "mean_absolute_difference_as_percent_of_the_mean_size": 23.6, "mean_absolute_difference_in_changes_between_members_as_percent_of_their_mean_size": 34.2}}}]}